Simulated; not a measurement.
{"material": "Fm-3m SrO(100) on F-43m ZnSe(100)", "family": "junctions of semiconductors and insulators", "design": {"substrate": "ZnSe", "film": "SrO", "fit": 1}, "method": "One abrupt interface between two stoichiometric slabs in vacuum, at 0 K, with the film strained to the substrate. Indices are on the axes of each space group's standard setting. Each crystal was relaxed beforehand in r²SCAN+rVV10 in VASP. The learned potential PET-MAD ranked its faces and endings, and with D3 chose the arrangement, and but for magnetic metals and some other magnets set the film's thinning and inner displacements and each slab's far face, which DFT holds as they are. r²SCAN+rVV10 in our DFT code (PAW, 480 eV, dipole correction) relaxed up to 6 Å on each side of the interface, and the same atoms of each slab alone, for up to three pairs of endings. The values are those of the pair with the highest work of separation less the cost of its two cuts, which is the potential's less what the bare slabs gain in DFT. Band edges are those of the unstrained bulk crystals in HSE06, plus any spin–orbit shift from r²SCAN in VASP, lined up by the atoms' potentials in each slab's middle, and followed to the interface along any field there.", "check_against_measurements": {"summary": "The valence offsets were compared with published measurements on 103 pairs, whatever face was measured, and the conduction offsets on 40, many of them derived from measured gaps. They were 0.91 and 0.93 eV off (root mean square). Half of the valence offsets were within 0.38 eV, but 19 missed by over 1 eV, and the worst by 3.9 eV. Sorted afterwards, those with a face that is said to be made neutral by a partly filled plane, or with a warning of a field, did no better than predicting no change, and those with a gap of over 6 eV were about 1.2 eV off. The work and the dipole are unchecked. About a fifth of the library was added after this comparison: most of its magnets, ordered alloys and semimetals, every crystal of over 24 atoms, and those with Pr, Nd or a noble gas.", "properties": {"valence offset": {"bar": "missed, with a mean error in a change of 0.92 eV, against a bar of 0.35 and 1.76 for predicting no change", "least_change_taken_as_resolved": "0.95 eV"}, "conduction offset": {"bar": "missed, with a mean error in a change of 0.70 eV, against a bar of 0.35 and 1.42 for predicting no change", "least_change_taken_as_resolved": "0.95 eV"}}}, "known_limit": "Our DFT code often warns that a k-mesh, which is shifted off Γ, lacks the crystal's symmetry. For 107 bulk crystals with that warning, the HSE06 gaps were within 0.1 eV of VASP's. Its effect on the slabs is untested.", "warnings": ["Nothing tests how far the two crystals would react in time, or whether this interface could be grown. Other faces, endings or oxygen contents can give very different values."], "caution": "Some of these results are doubtful; see the notes after them.", "substrate": {"formula": "ZnSe", "space_group": "F-43m", "lattice_lengths_A": [5.645, 5.645, 5.645], "face": "(100)", "cells_in_the_ending": 2, "outer_planes_before_relaxing": "Zn, Se₂ at 1.4 Å, Zn₂ at 2.8 Å", "on_the_relaxed_bare_face": "each element's outermost atom lies at a depth of 0.0 Å for Zn and 0.1 Å for Se", "hse06_gap_eV": 2.34, "r2scan_rvv10_gap_without_spin_orbit_coupling_eV": 1.87, "spin_orbit_coupling_included": true, "bare_ionisation_energy_eV": 5.84, "bare_electron_affinity_eV": 3.5}, "film": {"formula": "SrO", "space_group": "Fm-3m", "lattice_lengths_A": [5.149, 5.149, 5.149], "face": "(100)", "cells_in_the_ending": 1, "outer_planes_before_relaxing": "SrO, SrO at 2.6 Å", "on_the_relaxed_bare_face": "each element's outermost atom lies at a depth of 0.0 Å for Sr and 0.1 Å for O", "note": "The lattice lengths are the unstrained crystal's, and the bare levels the strained film's.", "hse06_gap_eV": 4.77, "r2scan_rvv10_gap_without_spin_orbit_coupling_eV": 3.75, "spin_orbit_coupling_included": true, "bare_ionisation_energy_eV": 4.62, "bare_electron_affinity_eV": -0.16}, "fit": "5 cells of SrO(100) on 4 of ZnSe(100), with [031] along [01-1], in 63.7 Å² and 126 atoms; the film is strained by −1.9% and −1.9% in the plane and +1.3% along its normal", "values": {"valence_offset_eV": -1.42, "conduction_offset_eV": 1.01, "work_of_separation_J_per_m2": 0.88, "shortest_distance_across_A": 1.95, "interface_dipole_eV": -2.64, "alignment": "straddling (type I), with the lower conduction edge in ZnSe and the higher valence edge in ZnSe"}, "standard_errors": {}, "definitions": {"valence_offset_eV": "The film's valence edge less the substrate's.", "conduction_offset_eV": "The film's conduction edge less the substrate's.", "work_of_separation_J_per_m2": "The energy to part the interface into two relaxed slabs, with the film still strained.", "shortest_distance_across_A": "The shortest distance between an atom of the substrate and one of the film.", "interface_dipole_eV": "How far joining raises the film's levels against the substrate's, from where a common vacuum level puts them."}, "search": ["the learned potential PET-MAD, with D3's dispersion, relaxed 32 placings of 2 pairs of endings, and has a work of separation of 0.92 J/m² for this one", "ZnSe(100) is made neutral by a partly filled outer plane, and ends, before relaxing and in 2 cells of its face, in Zn, Se₂ at 1.4 Å, Zn₂ at 2.8 Å", "SrO ends, before relaxing and in one cell of its face, in SrO, SrO at 2.6 Å"], "other_endings": ["in the same DFT with ZnSe ending in Se, Zn₂ at 1.4 Å, Se₂ at 2.8 Å, which ranks 0.92 J/m² behind: valence offset +1.63 eV, conduction offset +4.06 eV, dipole −0.99 eV and work of separation 0.25 J/m², with a bare ionisation energy of 7.24 eV for ZnSe and O–Se nearest across (its joined cell's furthest atom, of Zn, moved 0.64 Å; less sure, for charge in r²SCAN's own bands)"], "bonding": "shortest distance across 1.95 Å (O–Zn, the film's atom first); contacts within 1.17 times their covalent radii and 0.7 Å of both atoms' shortest: O–Zn 3.1 per nm² at 1.95 Å, Sr–Se 9.4 per nm² at 3.12–3.57 Å", "structure": {"cell_A": [[0.0, 7.983, 0.0], [-7.983, 0.0, 0.0], [0.0, 0.0, 50.4]], "symbols": "Zn Se Se Zn Zn Se Se Zn Zn Se Se Zn Zn Se Se Zn Zn Se Se Zn Zn Se Se Zn Zn Se Se Zn Zn Se Se Zn Zn Se Se Zn Zn Se Se Zn Zn Se Se Zn Zn Se Se Zn Zn Se Se Zn Zn Se Se Zn Sr O Sr O Sr O Sr O Sr O Sr O Sr O Sr O Sr O Sr O Sr O Sr O Sr O Sr O Sr O Sr O Sr O Sr O Sr O Sr O Sr O Sr O Sr O Sr O Sr O Sr O Sr O Sr O Sr O Sr O Sr O Sr O Sr O Sr O Sr O", "substrate_atoms": 56, "positions_from_the_learned_potential_A": [[-5.99, 2.0, 7.31], [-0.25, 2.0, 7.44], [-7.75, 5.99, 7.43], [-4.0, 3.99, 8.9], [-0.0, 3.99, 8.9], [-5.99, 3.98, 10.33], [-2.0, 4.0, 10.33], [-5.99, 2.0, 11.74], [-5.99, 5.99, 11.74], [-0.0, 2.0, 13.15], [-0.0, 5.99, 13.15], [-3.99, 3.99, 14.56], [0.0, 3.99, 14.56], [-5.99, 3.99, 15.97], [-2.0, 3.99, 15.97], [-2.0, 5.99, 17.38], [-2.0, 2.0, 17.38], [0.0, 2.0, 18.79], [0.0, 5.99, 18.79], [-4.01, 3.99, 20.2], [-7.94, 3.98, 20.19], [-5.98, 3.95, 21.67], [-1.98, 3.95, 21.55], [-1.99, 5.98, 22.86], [-1.99, 1.99, 23.01], [-0.08, 2.1, 24.57], [-0.05, 6.32, 24.35], [-0.75, 4.29, 25.31], [-2.0, 5.99, 7.31], [-4.24, 5.99, 7.44], [-3.75, 2.0, 7.43], [-0.0, 7.98, 8.9], [-4.0, 0.0, 8.9], [-2.0, 7.97, 10.33], [-5.99, 0.01, 10.33], [-2.0, 5.99, 11.74], [-2.0, 2.0, 11.74], [-3.99, 5.99, 13.15], [-3.99, 2.0, 13.15], [0.0, 0.0, 14.56], [-3.99, 0.0, 14.56], [-2.0, 7.98, 15.97], [-5.99, 0.0, 15.97], [-5.99, 2.0, 17.38], [-5.99, 5.99, 17.38], [-3.99, 5.99, 18.79], [-3.99, 2.0, 18.79], [-7.96, 0.0, 20.2], [-4.02, 0.01, 20.19], [-2.0, 0.04, 21.55], [-5.99, 0.03, 21.67], [-5.98, 1.99, 23.16], [-5.98, 5.98, 23.02], [-3.92, 5.66, 24.35], [-3.9, 1.89, 24.57], [-3.21, 7.69, 25.3], [-6.76, 3.59, 43.09], [-4.36, 2.79, 43.01], [-4.36, 2.79, 40.5], [-6.76, 3.59, 40.5], [-6.75, 3.59, 37.9], [-4.36, 2.79, 37.9], [-4.36, 2.79, 35.29], [-6.75, 3.59, 35.29], [-6.75, 3.59, 32.68], [-4.36, 2.79, 32.68], [-4.35, 2.79, 30.12], [-6.79, 3.6, 30.08], [-6.65, 3.54, 27.47], [-4.35, 2.79, 27.74], [-3.56, 5.18, 43.09], [-1.17, 4.38, 43.01], [-1.17, 4.39, 40.5], [-3.56, 5.19, 40.5], [-3.56, 5.19, 37.9], [-1.17, 4.39, 37.9], [-1.17, 4.39, 35.29], [-3.56, 5.19, 35.29], [-3.56, 5.19, 32.68], [-1.17, 4.39, 32.68], [-1.17, 4.38, 30.05], [-3.52, 5.22, 30.04], [-3.66, 5.13, 27.41], [-1.16, 4.38, 27.2], [-5.16, 0.4, 43.09], [-2.76, 7.58, 43.01], [-2.76, 7.58, 40.5], [-5.16, 0.4, 40.5], [-5.16, 0.4, 37.9], [-2.76, 7.58, 37.9], [-2.76, 7.58, 35.29], [-5.16, 0.4, 35.29], [-5.16, 0.4, 32.68], [-2.76, 7.58, 32.68], [-2.76, 7.59, 30.06], [-5.13, 0.39, 30.08], [-5.26, 0.45, 27.49], [-2.78, 7.59, 27.19], [-1.97, 1.99, 43.09], [-7.55, 1.19, 43.01], [-7.55, 1.2, 40.5], [-1.97, 1.99, 40.5], [-1.96, 1.99, 37.9], [-7.55, 1.2, 37.9], [-7.55, 1.2, 35.29], [-1.96, 1.99, 35.29], [-1.96, 1.99, 32.68], [-7.55, 1.2, 32.68], [-7.57, 1.2, 30.12], [-1.97, 1.99, 30.06], [-1.97, 1.99, 27.36], [-7.56, 1.2, 27.74], [-0.37, 6.78, 43.09], [-5.96, 5.98, 43.01], [-5.96, 5.99, 40.5], [-0.37, 6.78, 40.5], [-0.37, 6.78, 37.9], [-5.96, 5.99, 37.9], [-5.96, 5.99, 35.29], [-0.37, 6.78, 35.29], [-0.37, 6.78, 32.68], [-5.96, 5.99, 32.68], [-5.96, 5.98, 30.09], [-0.42, 6.76, 30.05], [-0.28, 6.85, 27.4], [-5.96, 5.98, 27.66]], "relaxed_positions_A": [[-5.99, 2.0, 7.31], [-0.25, 2.0, 7.44], [-7.75, 5.99, 7.43], [-4.0, 3.99, 8.9], [-0.0, 3.99, 8.9], [-5.99, 3.98, 10.33], [-2.0, 4.0, 10.33], [-5.99, 2.0, 11.74], [-5.99, 5.99, 11.74], [0.0, 2.0, 13.15], [0.0, 5.99, 13.15], [-3.99, 3.99, 14.56], [0.0, 3.99, 14.56], [-5.99, 3.99, 15.97], [-2.0, 3.99, 15.97], [-2.0, 5.99, 17.38], [-2.0, 2.0, 17.38], [0.0, 2.0, 18.79], [0.0, 5.99, 18.79], [-4.01, 3.99, 20.2], [-7.94, 3.98, 20.2], [-5.98, 3.96, 21.66], [-1.98, 3.96, 21.55], [-1.99, 5.99, 22.87], [-1.99, 2.0, 23.01], [-0.08, 2.09, 24.56], [-0.05, 6.31, 24.35], [-0.75, 4.27, 25.32], [-2.0, 5.99, 7.31], [-4.24, 5.99, 7.44], [-3.75, 2.0, 7.43], [-0.0, 7.98, 8.9], [-4.0, 0.0, 8.9], [-2.0, 7.97, 10.33], [-5.99, 0.01, 10.33], [-2.0, 5.99, 11.74], [-2.0, 2.0, 11.74], [-3.99, 5.99, 13.15], [-3.99, 2.0, 13.15], [0.0, 0.0, 14.56], [-3.99, 0.0, 14.56], [-2.0, 7.98, 15.97], [-5.99, 0.0, 15.97], [-5.99, 2.0, 17.38], [-5.99, 5.99, 17.38], [-3.99, 5.99, 18.79], [-3.99, 2.0, 18.79], [-7.95, 0.0, 20.21], [-4.02, 0.01, 20.2], [-2.0, 0.03, 21.55], [-5.98, 0.03, 21.66], [-5.98, 1.99, 23.17], [-5.98, 5.99, 23.03], [-3.92, 5.67, 24.36], [-3.9, 1.9, 24.56], [-3.21, 7.7, 25.31], [-6.76, 3.59, 43.1], [-4.36, 2.79, 43.02], [-4.36, 2.79, 40.52], [-6.76, 3.59, 40.51], [-6.76, 3.59, 37.91], [-4.36, 2.79, 37.91], [-4.36, 2.79, 35.3], [-6.76, 3.59, 35.3], [-6.76, 3.59, 32.7], [-4.36, 2.79, 32.7], [-4.35, 2.8, 30.14], [-6.79, 3.6, 30.09], [-6.65, 3.54, 27.5], [-4.36, 2.79, 27.77], [-3.57, 5.18, 43.1], [-1.17, 4.38, 43.02], [-1.17, 4.39, 40.52], [-3.57, 5.19, 40.51], [-3.56, 5.19, 37.91], [-1.17, 4.39, 37.91], [-1.17, 4.39, 35.3], [-3.56, 5.19, 35.3], [-3.56, 5.19, 32.7], [-1.17, 4.39, 32.7], [-1.17, 4.38, 30.07], [-3.52, 5.22, 30.05], [-3.66, 5.13, 27.42], [-1.17, 4.38, 27.21], [-5.16, 0.4, 43.1], [-2.77, 7.58, 43.02], [-2.77, 7.58, 40.52], [-5.16, 0.4, 40.51], [-5.16, 0.4, 37.91], [-2.77, 7.58, 37.91], [-2.77, 7.58, 35.3], [-5.16, 0.4, 35.3], [-5.16, 0.4, 32.7], [-2.77, 7.58, 32.7], [-2.77, 7.59, 30.08], [-5.13, 0.39, 30.09], [-5.26, 0.45, 27.51], [-2.78, 7.59, 27.21], [-1.97, 1.99, 43.1], [-7.56, 1.19, 43.02], [-7.56, 1.2, 40.52], [-1.97, 1.99, 40.51], [-1.97, 1.99, 37.91], [-7.56, 1.2, 37.91], [-7.56, 1.2, 35.3], [-1.97, 1.99, 35.3], [-1.97, 1.99, 32.7], [-7.56, 1.2, 32.7], [-7.57, 1.2, 30.14], [-1.97, 1.99, 30.06], [-1.97, 1.99, 27.39], [-7.56, 1.2, 27.76], [-0.37, 6.78, 43.1], [-5.96, 5.98, 43.02], [-5.96, 5.99, 40.52], [-0.37, 6.78, 40.51], [-0.37, 6.78, 37.91], [-5.96, 5.99, 37.91], [-5.96, 5.99, 35.3], [-0.37, 6.78, 35.3], [-0.37, 6.78, 32.7], [-5.96, 5.99, 32.7], [-5.96, 5.98, 30.11], [-0.42, 6.75, 30.05], [-0.28, 6.84, 27.42], [-5.96, 5.98, 27.68]], "largest_force_eV_per_A": 0.041}, "notes_on_the_results": {"warnings": ["ZnSe's bare levels, and so the dipole, are those of its partly filled plane, and may be far from a real surface's. So may the line-up, where the crystals hardly bond.", "Alone, the slab of ZnSe has rearranged, moving an atom of Zn by 1.2 Å. Its bare levels are that slab's, and the work is measured against it."]}, "run_times": ["structure search with the learned potential PET-MAD and D3 (126 atoms): 221 s on 16 vCPUs (AMD EPYC).", "r²SCAN+rVV10 potentials and edges of a bulk crystal in our DFT code, 2 runs (2 atoms): 5 to 6 s each on 16 vCPUs (Intel Xeon).", "HSE06 band edges of a bulk crystal in our DFT code, 2 runs (2 atoms): 6 s each on 16 vCPUs (AMD EPYC, Intel Xeon).", "r²SCAN+rVV10 relaxation of a slab in our DFT code, 5 runs (56 to 126 atoms): 34 to 887 s each on 16 vCPUs (Intel Xeon).", "r²SCAN+rVV10 single point of a slab in our DFT code, 5 runs (56 to 126 atoms): 49 to 1,322 s each on 16 vCPUs (AMD EPYC, Intel Xeon)."]}